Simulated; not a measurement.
{"formula": "Sc2Ag4Zn3", "space_group": "Fmmm", "property": "plasma frequency and Fermi velocity", "method": {"name": "r²SCAN", "program": "The DFT code and BoltzTraP2 26.3.1", "known_error": "In our tests on 28 metals, its plasma frequencies missed the measured ones by 13% in the median and were mostly too high, most of all in the magnets Fe and FeSn, at 1.7 and 2.6 times the measured."}, "notes": ["BoltzTraP2 interpolated the bands from 4163 irreducible k-points. The sums over the Fermi surface are at 300 K, without spin–orbit coupling. The plasma frequency is Drude's, unscreened. All electrons are taken to have one mean free path λ, which isn't calculated. Correlations that make electrons heavier are left out."], "structure": {"cell": {"a": 5.018, "b": 9.054, "c": 13.465}, "sites": [["Sc", "8i", 0, 0, 0.3746], ["Ag", "16m", 0, 0.1565, 0.1738], ["Zn", "4a", 0, 0, 0], ["Zn", "8e", 0.25, 0.25, 0]], "relaxed_in": "r²SCAN", "starting_structure": "a guess, made by putting other elements into another crystal's structure, and relaxing or resizing it with learned potentials"}, "values": {"plasma_frequency_eV": 4.65, "rms_fermi_velocity_1e5_m_per_s": 5.13, "resistivity_times_mean_free_path_1e-16_ohm_m2": 12.8, "lowest_plasma_frequency_eV": 4.36, "highest_plasma_frequency_eV": 4.97, "resistivity_times_mean_free_path_along_best_axis_1e-16_ohm_m2": 11.4, "resistivity_times_mean_free_path_along_worst_axis_1e-16_ohm_m2": 15.0}, "ground_state": {"method": "r²SCAN", "program": "dft", "energy_above_hull_meV_per_atom": 0, "magnetic_order": "none"}, "notes_on_the_results": {"notes": ["The plasma frequency is 4.97 eV along b, 4.61 along a and 4.36 along c, with a root mean square of 4.65. On their own k-mesh, these sums have 0.54 states per eV and atom at the Fermi level.", "The resistivity times λ is 11.4 × 10⁻¹⁶ Ω m² along b, 12.6 along a and 15.0 along c, with a harmonic mean of 12.8."]}, "run_times": {"this_property": ["r²SCAN single point with band energies (9 atoms, 324 k-points, bands at 99 k-points): 21 s on 4 vCPUs (AMD EPYC).", "r²SCAN single point with band energies, 11 runs (9 atoms, 324 k-points): from 13 s (bands at 264 k-points) to 30 s (bands at 1,388 k-points) on 16 vCPUs (AMD EPYC), summing to 3.9 min.", "BoltzTraP2, band interpolation and Boltzmann transport, 4 runs (9 atoms, 5 bands): from 7 s (99 irreducible k-points) to 23 s (1,620 irreducible k-points) on 4 vCPUs (AMD EPYC), summing to 48 s.", "BoltzTraP2, band interpolation and Boltzmann transport (9 atoms, 5 bands, 4,163 irreducible k-points): 70 s on 32 vCPUs (AMD EPYC).", "Together these used 1.7 vCPU-hours."]}}